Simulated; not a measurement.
{"material": "P2₁/c MoO₂(10-1) on F-43m ZnS(110)", "family": "metals on semiconductors and insulators", "design": {"substrate": "ZnS", "film": "MoO2", "fit": 1}, "method": "One abrupt interface between two stoichiometric slabs in vacuum, at 0 K, with the film strained to the substrate. Indices are on the axes of each space group's standard setting. Each crystal was relaxed beforehand in r²SCAN+rVV10 in VASP. The learned potential PET-MAD ranked its faces and endings, and with D3 chose the arrangement, and but for magnetic metals and some other magnets set the film's thinning and inner displacements and each slab's far face, which DFT holds as they are. r²SCAN+rVV10 in our DFT code (PAW, 480 eV, dipole correction) relaxed up to 6 Å on each side of the interface, and the same atoms of each slab alone, for up to three pairs of endings. The values are those of the pair with the highest work of separation less the cost of its two cuts, which is the potential's less what the bare slabs gain in DFT. Band edges are those of the unstrained bulk crystals in HSE06, plus any spin–orbit shift from r²SCAN in VASP, lined up by the atoms' potentials in each slab's middle, and followed to the interface along any field there.", "check_against_measurements": {"summary": "The barriers were compared with published measurements on 249 pairs, whatever face was measured and with a pair's two barriers related by its measured gap, and were 0.45 eV off for electrons and 0.53 for holes (root mean square), with the largest misses on wide gaps. Their differences between two substrates under one metal beat predicting none, though for electrons only narrowly without the gaps of over 5 eV, but those between two metals on one substrate didn't: they were 0.44 eV off against 0.38, though 70% of those measured at 0.2 eV or more had the right sign. The works were compared with those of 62 pairs, mostly from liquid drops on ceramics or glass and then raised by 28% (the median by which the solid metals' calculated surface energies exceed their liquids' measured surface tensions), and were 0.76 J/m² too high on average, most of all on nitrides, SiC and diamond, and their differences were worse than predicting none (1.04 against 0.54 J/m²). The dipole is unchecked. Where two metals' barriers were calculated to differ by 0.65 eV or more, the measured difference was typically a third of that, so a ranking of metals is the calculation's, and may not hold in real contacts. The 25 electron barriers that were calculated at 0.6 eV or less, with 1.5 eV or more for holes, were 0.5 eV too low on average. About a fifth of the library was added after this comparison: most of its magnets, ordered alloys and semimetals, every crystal of over 24 atoms, and those with Pr, Nd or a noble gas. Eleven electron barriers with those metals, seven of them Cr's, were then 0.77 eV off, or 0.43 without Cr on BN, which was 2.2 eV too low. Three more were stopped unfinished.", "properties": {"electron barrier": {"bar": "missed, with an error in a change of substrate of 0.63 eV, against a bar of 0.40 and 1.31 for predicting no change", "least_change_taken_as_resolved": "0.65 eV"}, "hole barrier": {"bar": "missed, with an error in a change of substrate of 0.80 eV, against a bar of 0.40 and 1.71 for predicting no change", "least_change_taken_as_resolved": "0.8 eV"}}, "failed": {"a barrier's change between two metals on one substrate": "an error of 0.44 eV, against a bar of 0.40 and 0.38 for predicting no change", "work of separation": "an error in a change of 1.04 J/m², against a bar of 0.45 and 0.54 for predicting no change"}}, "known_limit": "Against measurements of liquid metals on crystals with a gap, this method's works of separation did worse than predicting no change. They are those of ideal, clean faces, and can be many times the measured ones, above all on diamond, SiC and nitrides. Our DFT code often warns that a k-mesh, which is shifted off Γ, lacks the crystal's symmetry. For 107 bulk crystals with that warning, the HSE06 gaps were within 0.1 eV of VASP's. Its effect on the slabs is untested.", "warnings": ["MoO₂ is taken to have no magnetic order, and so has no spin here, whether or not r²SCAN would give it a moment.", "Nothing tests how far the two crystals would react in time, or whether this interface could be grown. Other faces, endings or oxygen contents can give very different values."], "substrate": {"formula": "ZnS", "space_group": "F-43m", "lattice_lengths_A": [5.37, 5.37, 5.37], "face": "(110)", "cells_in_the_ending": 1, "outer_planes_before_relaxing": "ZnS, ZnS at 1.9 Å", "on_the_relaxed_bare_face": "each element's outermost atom lies at a depth of 0.0 Å for S and 0.6 Å for Zn", "hse06_gap_eV": 3.4, "r2scan_rvv10_gap_without_spin_orbit_coupling_eV": 2.7, "spin_orbit_coupling_included": true, "bare_ionisation_energy_eV": 6.79, "bare_electron_affinity_eV": 3.39}, "film": {"formula": "MoO2", "space_group": "P2_1/c", "lattice_lengths_A": [5.534, 4.865, 5.636], "face": "(10-1)", "cells_in_the_ending": 1, "outer_planes_before_relaxing": "O₂, Mo₂ at 1.1 Å, O₂ at 2.2 Å, O₂ at 2.5 Å (the cut goes through a plane of O₃, and leaves it partly filled, with O₂)", "on_the_relaxed_bare_face": "each element's outermost atom lies at a depth of 0.0 Å for O and 1.3 Å for Mo", "note": "The lattice lengths are the unstrained crystal's, and the bare levels the strained film's.", "bare_work_function_eV": 6.3}, "fit": "3 cells of MoO₂(10-1) on 4 of ZnS(110), with [101] along [001], in 81.6 Å² and 170 atoms; the film is strained by +4.1% and −3.6% in the plane and −1.0% along its normal", "values": {"electron_barrier_eV": 2.92, "hole_barrier_eV": 0.49, "work_of_separation_J_per_m2": 0.22, "shortest_distance_across_A": 2.39, "interface_dipole_eV": -0.01}, "standard_errors": {}, "definitions": {"electron_barrier_eV": "The substrate's conduction edge less the Fermi level.", "hole_barrier_eV": "The Fermi level less the substrate's valence edge.", "work_of_separation_J_per_m2": "The energy to part the interface into two relaxed slabs, with the film still strained.", "shortest_distance_across_A": "The shortest distance between an atom of the substrate and one of the film.", "interface_dipole_eV": "How far joining raises the film's levels against the substrate's, from where a common vacuum level puts them."}, "search": ["the learned potential PET-MAD, with D3's dispersion, relaxed 32 placings, and has a work of separation of 0.17 J/m² for this one", "ZnS ends, before relaxing and in one cell of its face, in ZnS, ZnS at 1.9 Å", "MoO₂ ends, before relaxing and in one cell of its face, in O₂, Mo₂ at 1.1 Å, O₂ at 2.2 Å, O₂ at 2.5 Å (the cut goes through a plane of O₃, and leaves it partly filled, with O₂)"], "other_endings": [], "bonding": "shortest distance across 2.39 Å (O–Zn, the film's atom first); contacts within 1.17 times their covalent radii and 0.7 Å of both atoms' shortest: none", "structure": {"cell_A": [[0.0, 5.37, 0.0], [-15.19, 0.0, 0.0], [0.0, 0.0, 46.08]], "symbols": "Zn S Zn S Zn S Zn S Zn S Zn S Zn S Zn S Zn S Zn S Zn S Zn S Zn S Zn S Zn S Zn S Zn S Zn S Zn S Zn S Zn S Zn S Zn S Zn S Zn S Zn S Zn S Zn S Zn S Zn S Zn S Zn S Zn S Zn S Zn S Zn S Zn S Zn S Zn S Zn S O O Mo Mo O O O O Mo Mo O O O O Mo Mo O O O O Mo Mo O O O O Mo Mo O O O O Mo Mo O O O O Mo Mo O O O O Mo Mo O O O O Mo Mo O O O O Mo Mo O O O O Mo Mo O O O O Mo Mo O O O O Mo Mo O O O O Mo Mo O O O O Mo Mo O O", "substrate_atoms": 80, "positions_from_the_learned_potential_A": [[-9.5, 3.07, 7.51], [-7.6, 4.12, 6.95], [-11.39, 5.37, 8.89], [-9.49, 1.34, 8.99], [-9.49, 2.7, 10.89], [-11.39, 4.05, 10.84], [-7.6, 5.37, 12.76], [-9.49, 1.34, 12.76], [-9.49, 2.69, 14.66], [-7.6, 4.03, 14.66], [-11.39, 0.0, 16.56], [-9.49, 1.34, 16.56], [-9.49, 2.69, 18.46], [-11.39, 4.03, 18.46], [-11.41, 0.02, 20.34], [-9.5, 1.35, 20.34], [-9.5, 2.68, 22.28], [-11.4, 4.02, 22.21], [-11.37, 0.35, 23.72], [-9.47, 1.43, 24.17], [-5.7, 3.07, 7.51], [-3.8, 4.12, 6.95], [-7.59, 5.37, 8.89], [-5.7, 1.34, 8.99], [-5.7, 2.7, 10.89], [-7.59, 4.05, 10.84], [-3.8, 5.37, 12.76], [-5.7, 1.34, 12.76], [-5.7, 2.69, 14.66], [-3.8, 4.03, 14.66], [-7.6, 0.0, 16.56], [-5.7, 1.34, 16.56], [-5.7, 2.69, 18.46], [-7.6, 4.03, 18.46], [-7.58, 0.02, 20.32], [-5.68, 1.36, 20.35], [-5.69, 2.68, 22.32], [-7.59, 4.01, 22.18], [-7.6, 0.35, 23.67], [-5.73, 1.43, 24.22], [-1.9, 3.07, 7.51], [-0.0, 4.12, 6.95], [-3.8, 5.37, 8.89], [-1.9, 1.34, 8.99], [-1.9, 2.7, 10.89], [-3.8, 4.05, 10.84], [-0.0, 5.37, 12.76], [-1.9, 1.34, 12.76], [-1.9, 2.69, 14.66], [-0.0, 4.03, 14.66], [-3.8, 0.0, 16.56], [-1.9, 1.34, 16.56], [-1.9, 2.69, 18.46], [-3.8, 4.03, 18.46], [-3.78, 0.0, 20.36], [-1.89, 1.37, 20.39], [-1.89, 2.66, 22.39], [-3.79, 4.02, 22.25], [-3.82, 0.35, 23.79], [-1.91, 1.41, 24.32], [-13.29, 3.07, 7.51], [-11.39, 4.12, 6.95], [-15.19, 5.37, 8.89], [-13.29, 1.34, 8.99], [-13.29, 2.7, 10.89], [-15.19, 4.05, 10.84], [-11.39, 5.37, 12.76], [-13.29, 1.34, 12.76], [-13.29, 2.69, 14.66], [-11.39, 4.03, 14.66], [0.0, 0.0, 16.56], [-13.29, 1.34, 16.56], [-13.29, 2.69, 18.46], [0.0, 4.03, 18.46], [-0.0, 5.36, 20.37], [-13.3, 1.36, 20.37], [-13.3, 2.67, 22.36], [-0.0, 4.03, 22.28], [-15.18, 0.34, 23.85], [-13.26, 1.42, 24.28], [-0.03, 5.34, 39.13], [-0.29, 2.59, 38.97], [-15.15, 4.04, 37.76], [-15.19, 1.21, 37.68], [-14.03, 2.62, 36.87], [-13.96, 5.29, 36.8], [-1.4, 3.96, 36.6], [-1.44, 1.23, 36.5], [-12.6, 2.72, 35.42], [-2.43, 5.15, 35.32], [-13.59, 1.27, 34.4], [-13.69, 3.91, 34.29], [-1.01, 2.59, 34.18], [-0.94, 5.23, 34.06], [-15.09, 1.36, 33.08], [-15.16, 3.78, 32.95], [-14.13, 5.27, 31.98], [-14.05, 2.54, 31.87], [-1.36, 1.21, 31.75], [-1.47, 3.86, 31.63], [-12.65, 5.35, 30.71], [-2.46, 2.4, 30.62], [-13.64, 3.9, 29.54], [-13.69, 1.16, 29.44], [-1.12, 5.2, 29.21], [-1.04, 2.51, 29.15], [-15.07, 3.92, 28.34], [-15.12, 1.09, 28.26], [-14.79, 2.54, 27.04], [-15.01, 5.15, 26.87], [-5.09, 5.34, 39.13], [-5.35, 2.59, 38.97], [-5.02, 4.04, 37.76], [-5.06, 1.21, 37.68], [-3.9, 2.62, 36.87], [-3.83, 5.29, 36.8], [-6.46, 3.96, 36.6], [-6.51, 1.23, 36.5], [-2.48, 2.72, 35.42], [-7.49, 5.15, 35.32], [-3.46, 1.27, 34.4], [-3.57, 3.91, 34.29], [-6.07, 2.59, 34.18], [-6.0, 5.23, 34.06], [-4.97, 1.36, 33.08], [-5.04, 3.78, 32.95], [-3.99, 5.27, 31.99], [-3.91, 2.54, 31.87], [-6.43, 1.22, 31.74], [-6.53, 3.86, 31.62], [-2.51, 5.34, 30.72], [-7.52, 2.4, 30.61], [-3.5, 3.9, 29.56], [-3.55, 1.16, 29.45], [-6.18, 5.2, 29.2], [-6.1, 2.5, 29.13], [-4.91, 3.92, 28.36], [-4.97, 1.08, 28.26], [-4.56, 2.54, 27.08], [-4.82, 5.14, 26.88], [-10.15, 5.34, 39.13], [-10.41, 2.59, 38.97], [-10.09, 4.04, 37.76], [-10.12, 1.21, 37.68], [-8.97, 2.62, 36.87], [-8.9, 5.29, 36.8], [-11.53, 3.96, 36.6], [-11.57, 1.23, 36.5], [-7.54, 2.72, 35.42], [-12.55, 5.15, 35.32], [-8.53, 1.27, 34.4], [-8.63, 3.91, 34.29], [-11.14, 2.59, 34.18], [-11.06, 5.23, 34.06], [-10.03, 1.36, 33.08], [-10.1, 3.78, 32.95], [-9.06, 5.27, 31.98], [-8.97, 2.53, 31.87], [-11.5, 1.21, 31.74], [-11.6, 3.86, 31.63], [-7.57, 5.34, 30.71], [-12.6, 2.4, 30.62], [-8.56, 3.9, 29.54], [-8.61, 1.16, 29.44], [-11.25, 5.2, 29.22], [-11.17, 2.5, 29.16], [-10.01, 3.92, 28.37], [-10.05, 1.09, 28.28], [-9.72, 2.54, 27.07], [-9.96, 5.15, 26.89]], "relaxed_positions_A": [[-9.5, 3.07, 7.51], [-7.6, 4.12, 6.95], [-11.39, 5.37, 8.89], [-9.49, 1.34, 8.99], [-9.49, 2.7, 10.89], [-11.39, 4.05, 10.84], [-7.6, 5.37, 12.76], [-9.49, 1.34, 12.76], [-9.49, 2.69, 14.66], [-7.6, 4.03, 14.66], [-11.39, 0.0, 16.56], [-9.49, 1.34, 16.56], [-9.49, 2.69, 18.46], [-11.39, 4.03, 18.46], [-11.44, 0.03, 20.31], [-9.51, 1.33, 20.3], [-9.5, 2.72, 22.17], [-11.42, 4.02, 22.18], [-11.35, 0.35, 23.65], [-9.45, 1.46, 24.04], [-5.7, 3.07, 7.51], [-3.8, 4.12, 6.95], [-7.59, 5.37, 8.89], [-5.7, 1.34, 8.99], [-5.7, 2.7, 10.89], [-7.59, 4.05, 10.84], [-3.8, 5.37, 12.76], [-5.7, 1.34, 12.76], [-5.7, 2.69, 14.66], [-3.8, 4.03, 14.66], [-7.6, 0.0, 16.56], [-5.7, 1.34, 16.56], [-5.7, 2.69, 18.46], [-7.6, 4.03, 18.46], [-7.57, 0.05, 20.28], [-5.65, 1.35, 20.35], [-5.66, 2.69, 22.28], [-7.58, 3.99, 22.11], [-7.62, 0.32, 23.55], [-5.81, 1.43, 24.19], [-1.9, 3.07, 7.51], [-0.0, 4.12, 6.95], [-3.8, 5.37, 8.89], [-1.9, 1.34, 8.99], [-1.9, 2.7, 10.89], [-3.8, 4.05, 10.84], [0.0, 5.37, 12.76], [-1.9, 1.34, 12.76], [-1.9, 2.69, 14.66], [0.0, 4.03, 14.66], [-3.8, 0.0, 16.56], [-1.9, 1.34, 16.56], [-1.9, 2.69, 18.46], [-3.8, 4.03, 18.46], [-3.75, -0.01, 20.38], [-1.89, 1.39, 20.43], [-1.88, 2.67, 22.45], [-3.78, 4.05, 22.33], [-3.86, 0.32, 23.95], [-1.93, 1.42, 24.42], [-13.29, 3.07, 7.51], [-11.39, 4.12, 6.95], [-15.19, 5.37, 8.89], [-13.29, 1.34, 8.99], [-13.29, 2.7, 10.89], [-15.19, 4.05, 10.84], [-11.39, 5.37, 12.76], [-13.29, 1.34, 12.76], [-13.29, 2.69, 14.66], [-11.39, 4.03, 14.66], [0.0, 0.0, 16.56], [-13.29, 1.34, 16.56], [-13.29, 2.69, 18.46], [0.0, 4.03, 18.46], [-0.02, 5.35, 20.41], [-13.33, 1.37, 20.39], [-13.33, 2.68, 22.36], [-0.01, 4.07, 22.39], [-15.14, 0.31, 24.09], [-13.18, 1.45, 24.31], [-0.03, 5.61, 38.66], [-0.29, 2.86, 38.5], [-15.15, 4.3, 37.29], [-15.19, 1.48, 37.21], [-14.03, 2.89, 36.4], [-13.96, 5.56, 36.33], [-1.4, 4.23, 36.13], [-1.44, 1.5, 36.03], [-12.6, 2.99, 34.94], [-2.43, 5.42, 34.85], [-13.59, 1.53, 33.93], [-13.7, 4.18, 33.82], [-1.01, 2.86, 33.71], [-0.94, 5.49, 33.59], [-15.1, 1.62, 32.61], [-15.17, 4.04, 32.48], [-14.12, 5.54, 31.52], [-14.03, 2.8, 31.42], [-1.34, 1.46, 31.27], [-1.44, 4.12, 31.13], [-12.65, 5.61, 30.22], [-2.47, 2.64, 30.17], [-13.63, 4.14, 29.07], [-13.74, 1.43, 28.97], [-1.16, 5.48, 28.64], [-1.14, 2.77, 28.63], [-15.1, 4.12, 27.9], [-15.16, 1.43, 27.78], [-14.92, 2.84, 26.49], [-14.95, 5.4, 26.46], [-5.09, 5.61, 38.66], [-5.35, 2.86, 38.5], [-5.02, 4.3, 37.29], [-5.06, 1.48, 37.21], [-3.91, 2.89, 36.4], [-3.84, 5.56, 36.33], [-6.47, 4.23, 36.13], [-6.51, 1.5, 36.03], [-2.48, 2.99, 34.94], [-7.49, 5.42, 34.85], [-3.47, 1.53, 33.93], [-3.57, 4.18, 33.82], [-6.08, 2.86, 33.71], [-6.0, 5.49, 33.59], [-4.97, 1.62, 32.61], [-5.04, 4.04, 32.48], [-3.98, 5.54, 31.53], [-3.88, 2.8, 31.44], [-6.4, 1.47, 31.24], [-6.5, 4.12, 31.11], [-2.5, 5.61, 30.23], [-7.53, 2.65, 30.13], [-3.48, 4.14, 29.12], [-3.61, 1.43, 29.02], [-6.21, 5.48, 28.59], [-6.21, 2.78, 28.57], [-4.91, 4.13, 27.92], [-4.97, 1.44, 27.8], [-4.62, 2.85, 26.54], [-4.56, 5.41, 26.53], [-10.16, 5.61, 38.66], [-10.41, 2.86, 38.5], [-10.09, 4.3, 37.29], [-10.13, 1.48, 37.21], [-8.97, 2.89, 36.4], [-8.9, 5.56, 36.33], [-11.53, 4.23, 36.13], [-11.57, 1.5, 36.03], [-7.54, 2.99, 34.94], [-12.55, 5.42, 34.85], [-8.53, 1.53, 33.93], [-8.63, 4.18, 33.82], [-11.14, 2.86, 33.71], [-11.07, 5.49, 33.59], [-10.03, 1.62, 32.61], [-10.1, 4.04, 32.48], [-9.04, 5.54, 31.51], [-8.94, 2.8, 31.42], [-11.49, 1.47, 31.26], [-11.59, 4.12, 31.13], [-7.56, 5.62, 30.2], [-12.62, 2.64, 30.15], [-8.55, 4.14, 29.08], [-8.66, 1.44, 28.98], [-11.29, 5.48, 28.67], [-11.29, 2.78, 28.64], [-10.04, 4.13, 27.94], [-10.09, 1.44, 27.82], [-9.89, 2.85, 26.53], [-9.87, 5.41, 26.53]], "largest_force_eV_per_A": 0.068}, "run_times": ["structure search with the learned potential PET-MAD and D3 (170 atoms): 467 s on 16 vCPUs (AMD EPYC).", "r²SCAN+rVV10 potentials and edges of a bulk crystal in our DFT code (2 atoms): 4 s on 16 vCPUs (AMD EPYC).", "HSE06 band edges of a bulk crystal in our DFT code (2 atoms): 9 s on 16 vCPUs (Intel Xeon).", "r²SCAN+rVV10 relaxation of a slab in our DFT code, 3 runs (80 to 170 atoms): 74 to 3,561 s each on 16 vCPUs (Intel Xeon).", "r²SCAN+rVV10 single point of a slab in our DFT code, 3 runs (80 to 170 atoms): 175 to 385 s each on 16 vCPUs (Intel Xeon)."]}